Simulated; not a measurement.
{"material": "I4₁/a BaMoO₄(101) on P4₂/mnm MgF₂(101)", "family": "junctions of semiconductors and insulators", "design": {"substrate": "MgF2", "film": "BaMoO4", "fit": 1}, "method": "One abrupt interface between two stoichiometric slabs in vacuum, at 0 K, with the film strained to the substrate. Indices are on the axes of each space group's standard setting. Each crystal was relaxed beforehand in r²SCAN+rVV10 in VASP. The learned potential PET-MAD ranked its faces and endings, and with D3 chose the arrangement, and but for magnetic metals and some other magnets set the film's thinning and inner displacements and each slab's far face, which DFT holds as they are. r²SCAN+rVV10 in our DFT code (PAW, 480 eV, dipole correction) relaxed up to 6 Å on each side of the interface, and the same atoms of each slab alone, for up to three pairs of endings. The values are those of the pair with the highest work of separation less the cost of its two cuts, which is the potential's less what the bare slabs gain in DFT. Band edges are those of the unstrained bulk crystals in HSE06, plus any spin–orbit shift from r²SCAN in VASP, lined up by the atoms' potentials in each slab's middle, and followed to the interface along any field there.", "check_against_measurements": {"summary": "The valence offsets were compared with published measurements on 103 pairs, whatever face was measured, and the conduction offsets on 40, many of them derived from measured gaps. They were 0.91 and 0.93 eV off (root mean square). Half of the valence offsets were within 0.38 eV, but 19 missed by over 1 eV, and the worst by 3.9 eV. Sorted afterwards, those with a face that is said to be made neutral by a partly filled plane, or with a warning of a field, did no better than predicting no change, and those with a gap of over 6 eV were about 1.2 eV off. The work and the dipole are unchecked. About a fifth of the library was added after this comparison: most of its magnets, ordered alloys and semimetals, every crystal of over 24 atoms, and those with Pr, Nd or a noble gas.", "properties": {"valence offset": {"bar": "missed, with a mean error in a change of 0.92 eV, against a bar of 0.35 and 1.76 for predicting no change", "least_change_taken_as_resolved": "0.95 eV"}, "conduction offset": {"bar": "missed, with a mean error in a change of 0.70 eV, against a bar of 0.35 and 1.42 for predicting no change", "least_change_taken_as_resolved": "0.95 eV"}}}, "known_limit": "Our DFT code often warns that a k-mesh, which is shifted off Γ, lacks the crystal's symmetry. For 107 bulk crystals with that warning, the HSE06 gaps were within 0.1 eV of VASP's. Its effect on the slabs is untested.", "warnings": ["Nothing tests how far the two crystals would react in time, or whether this interface could be grown. Other faces, endings or oxygen contents can give very different values."], "substrate": {"formula": "MgF2", "space_group": "P4_2/mnm", "lattice_lengths_A": [4.586, 4.586, 3.027], "face": "(101)", "cells_in_the_ending": 1, "outer_planes_before_relaxing": "F₂, Mg₂ at 0.8 Å, F₂ at 1.5 Å, F₂ at 2.5 Å", "on_the_relaxed_bare_face": "each element's outermost atom lies at a depth of 0.0 Å for F and 0.8 Å for Mg", "hse06_gap_eV": 9.63, "r2scan_rvv10_gap_without_spin_orbit_coupling_eV": 8.14, "spin_orbit_coupling_included": false, "bare_ionisation_energy_eV": 10.64, "bare_electron_affinity_eV": 1.01}, "film": {"formula": "BaMoO4", "space_group": "I4_1/a", "lattice_lengths_A": [5.588, 5.588, 12.626], "face": "(101)", "cells_in_the_ending": 1, "outer_planes_before_relaxing": "BaO, O at 0.5 Å, O at 1.0 Å, MoO at 1.4 Å", "on_the_relaxed_bare_face": "each element's outermost atom lies at a depth of 0.0 Å for O, 0.1 Å for Ba and 1.1 Å for Mo", "note": "The lattice lengths are the unstrained crystal's, and the bare levels the strained film's.", "hse06_gap_eV": 5.52, "r2scan_rvv10_gap_without_spin_orbit_coupling_eV": 4.45, "spin_orbit_coupling_included": true, "bare_ionisation_energy_eV": 6.53, "bare_electron_affinity_eV": 1.01}, "fit": "2 cells of BaMoO₄(101) on 3 of MgF₂(101), with [010] along [10-1], in 75.6 Å² and 240 atoms; the film is strained by −0.4% and −1.7% in the plane and +1.4% along its normal", "values": {"valence_offset_eV": 1.73, "conduction_offset_eV": -2.38, "work_of_separation_J_per_m2": 0.61, "shortest_distance_across_A": 2.14, "interface_dipole_eV": -2.38, "alignment": "straddling (type I), with the lower conduction edge in BaMoO₄ and the higher valence edge in BaMoO₄"}, "standard_errors": {}, "definitions": {"valence_offset_eV": "The film's valence edge less the substrate's.", "conduction_offset_eV": "The film's conduction edge less the substrate's.", "work_of_separation_J_per_m2": "The energy to part the interface into two relaxed slabs, with the film still strained.", "shortest_distance_across_A": "The shortest distance between an atom of the substrate and one of the film.", "interface_dipole_eV": "How far joining raises the film's levels against the substrate's, from where a common vacuum level puts them."}, "search": ["the learned potential PET-MAD, with D3's dispersion, relaxed 32 placings, and has a work of separation of 0.63 J/m² for this one", "MgF₂ ends, before relaxing and in one cell of its face, in F₂, Mg₂ at 0.8 Å, F₂ at 1.5 Å, F₂ at 2.5 Å", "BaMoO₄ ends, before relaxing and in one cell of its face, in BaO, O at 0.5 Å, O at 1.0 Å, MoO at 1.4 Å"], "other_endings": [], "bonding": "shortest distance across 2.14 Å (O–Mg, the film's atom first); contacts within 1.17 times their covalent radii and 0.7 Å of both atoms' shortest: O–Mg 4.0 per nm² at 2.14–2.27 Å, Ba–F 5.3 per nm² at 2.57–2.66 Å", "structure": {"cell_A": [[0.0, 5.495, 0.0], [-13.759, 0.0, 0.0], [0.0, 0.0, 53.76]], "symbols": "F F Mg Mg F F F F Mg Mg F F F F Mg Mg F F F F Mg Mg F F F F Mg Mg F F F F Mg Mg F F F F Mg Mg F F F F Mg Mg F F F F Mg Mg F F F F Mg Mg F F F F Mg Mg F F F F Mg Mg F F F F Mg Mg F F F F Mg Mg F F F F Mg Mg F F F F Mg Mg F F F F Mg Mg F F F F Mg Mg F F F F Mg Mg F F F F Mg Mg F F F F Mg Mg F F F F Mg Mg F F F F Mg Mg F F F F Mg Mg F F Ba O O O Mo O O Mo O O O Ba Ba O O O Mo O O Mo O O O Ba Ba O O O Mo O O Mo O O O Ba Ba O O O Mo O O Mo O O O Ba Ba O O O Mo O O Mo O O O Ba Ba O O O Mo O O Mo O O O Ba Ba O O O Mo O O Mo O O O Ba Ba O O O Mo O O Mo O O O Ba", "substrate_atoms": 144, "positions_from_the_learned_potential_A": [[-7.79, 5.0, 6.81], [-8.26, 2.26, 6.81], [-9.04, 0.72, 7.6], [-7.01, 3.47, 7.6], [-5.99, 1.84, 8.26], [-5.48, 4.58, 8.26], [-7.78, 3.35, 9.39], [-8.27, 0.6, 9.39], [-9.19, 4.5, 10.1], [-6.86, 1.75, 10.1], [-5.98, 0.16, 10.86], [-5.48, 2.9, 10.86], [-7.78, 1.68, 11.87], [-8.27, 4.43, 11.87], [-9.17, 2.84, 12.64], [-6.88, 0.09, 12.64], [-5.97, 4.0, 13.4], [-5.49, 1.25, 13.4], [-7.78, 0.01, 14.4], [-8.27, 2.76, 14.4], [-9.17, 1.17, 15.16], [-6.88, 3.92, 15.16], [-5.97, 2.33, 15.93], [-5.49, 5.08, 15.93], [-7.78, 3.84, 16.93], [-8.27, 1.1, 16.93], [-9.17, 5.0, 17.69], [-6.88, 2.25, 17.69], [-5.97, 0.66, 18.45], [-5.49, 3.41, 18.45], [-7.78, 2.18, 19.45], [-8.27, 4.92, 19.45], [-9.17, 3.33, 20.22], [-6.88, 0.59, 20.22], [-5.99, 4.48, 20.98], [-5.46, 1.72, 20.98], [-7.73, 0.56, 22.01], [-8.29, 3.29, 22.01], [-9.18, 1.65, 22.74], [-6.87, 4.45, 22.77], [-6.02, 2.78, 23.43], [-5.39, 0.03, 23.54], [-7.68, 4.43, 24.59], [-8.42, 1.6, 24.58], [-9.37, 5.46, 25.34], [-6.9, 2.68, 25.14], [-6.23, 1.08, 25.92], [-5.56, 3.85, 26.02], [-3.21, 5.0, 6.81], [-3.68, 2.26, 6.81], [-4.46, 0.72, 7.6], [-2.42, 3.47, 7.6], [-1.4, 1.84, 8.26], [-0.9, 4.58, 8.26], [-3.2, 3.35, 9.39], [-3.68, 0.6, 9.39], [-4.61, 4.5, 10.1], [-2.27, 1.75, 10.1], [-1.4, 0.16, 10.86], [-0.9, 2.9, 10.86], [-3.2, 1.68, 11.87], [-3.68, 4.43, 11.87], [-4.59, 2.84, 12.64], [-2.29, 0.09, 12.64], [-1.39, 4.0, 13.4], [-0.9, 1.25, 13.4], [-3.2, 0.01, 14.4], [-3.68, 2.76, 14.4], [-4.59, 1.17, 15.16], [-2.29, 3.92, 15.16], [-1.39, 2.33, 15.93], [-0.9, 5.08, 15.93], [-3.2, 3.84, 16.93], [-3.68, 1.1, 16.93], [-4.59, 5.0, 17.69], [-2.29, 2.25, 17.69], [-1.39, 0.66, 18.45], [-0.9, 3.41, 18.45], [-3.2, 2.18, 19.45], [-3.68, 4.92, 19.45], [-4.59, 3.33, 20.22], [-2.29, 0.59, 20.22], [-1.44, 4.46, 20.97], [-0.89, 1.73, 20.97], [-3.17, 0.53, 22.01], [-3.72, 3.27, 22.02], [-4.56, 1.65, 22.79], [-2.33, 4.4, 22.78], [-1.47, 2.78, 23.5], [-0.87, 0.04, 23.39], [-3.12, 4.39, 24.69], [-3.73, 1.64, 24.67], [-4.61, 0.02, 25.43], [-2.21, 2.72, 25.38], [-1.23, 1.09, 25.95], [-0.64, 3.79, 25.89], [-12.38, 5.0, 6.81], [-12.85, 2.26, 6.81], [-13.63, 0.72, 7.6], [-11.6, 3.47, 7.6], [-10.57, 1.84, 8.26], [-10.07, 4.58, 8.26], [-12.37, 3.35, 9.39], [-12.86, 0.6, 9.39], [-0.02, 4.5, 10.1], [-11.45, 1.75, 10.1], [-10.57, 0.16, 10.86], [-10.07, 2.9, 10.86], [-12.37, 1.68, 11.87], [-12.85, 4.43, 11.87], [0.0, 2.84, 12.64], [-11.47, 0.09, 12.64], [-10.56, 4.0, 13.4], [-10.08, 1.25, 13.4], [-12.37, 0.01, 14.4], [-12.85, 2.76, 14.4], [0.0, 1.17, 15.16], [-11.47, 3.92, 15.16], [-10.56, 2.33, 15.93], [-10.08, 5.08, 15.93], [-12.37, 3.84, 16.93], [-12.85, 1.1, 16.93], [0.0, 5.0, 17.69], [-11.47, 2.25, 17.69], [-10.56, 0.66, 18.45], [-10.08, 3.41, 18.45], [-12.37, 2.18, 19.45], [-12.85, 4.92, 19.45], [0.0, 3.33, 20.22], [-11.47, 0.59, 20.22], [-10.58, 4.47, 20.94], [-10.03, 1.71, 20.94], [-12.34, 0.55, 21.99], [-12.91, 3.31, 21.99], [-0.01, 1.7, 22.74], [-11.45, 4.41, 22.71], [-10.67, 2.73, 23.35], [-10.02, 0.01, 23.44], [-12.24, 4.37, 24.51], [-12.92, 1.66, 24.53], [-13.76, 5.4, 25.1], [-11.33, 2.73, 25.23], [-10.94, 1.01, 25.93], [-9.76, 3.64, 25.66], [-4.42, 1.98, 46.82], [-13.34, 3.07, 46.95], [-1.92, 1.45, 46.61], [-3.12, 4.19, 46.01], [-0.44, 2.0, 45.84], [-6.24, 3.34, 45.55], [-4.52, 0.66, 44.58], [-3.35, 4.83, 44.4], [-0.78, 2.78, 44.28], [-1.9, 5.49, 43.62], [-3.96, 3.52, 43.37], [-6.23, 2.08, 43.09], [-2.2, 2.1, 41.82], [-4.46, 0.62, 41.57], [-13.37, 1.44, 41.31], [-0.7, 4.17, 40.83], [-5.07, 4.85, 40.5], [-3.89, 3.54, 40.28], [-2.26, 0.66, 39.46], [-1.07, 4.85, 39.24], [-5.45, 0.04, 38.91], [-13.41, 0.02, 38.43], [-1.68, 3.58, 38.17], [-3.94, 2.1, 37.92], [-13.7, 2.1, 36.64], [-2.21, 0.62, 36.39], [-4.24, 4.19, 36.13], [-5.32, 1.42, 35.65], [-2.81, 4.85, 35.32], [-1.63, 3.54, 35.1], [-0.0, 0.66, 34.28], [-5.7, 2.11, 34.06], [-3.19, 0.04, 33.73], [-4.28, 2.77, 33.25], [-13.18, 3.58, 32.99], [-1.69, 2.1, 32.74], [-4.49, 4.84, 31.43], [-13.71, 0.92, 31.08], [-1.94, 4.29, 31.16], [-2.97, 1.46, 30.04], [-0.54, 4.94, 30.28], [-6.09, 0.94, 30.14], [-4.93, 3.22, 29.0], [-3.74, 2.0, 28.54], [-0.93, 5.29, 28.62], [-2.6, 2.8, 27.46], [-4.33, 0.61, 27.59], [-6.75, 4.97, 28.02], [-11.3, 4.72, 46.82], [-6.46, 0.32, 46.95], [-8.8, 4.19, 46.61], [-9.99, 1.45, 46.01], [-7.32, 4.75, 45.84], [-13.12, 0.6, 45.55], [-11.4, 3.41, 44.58], [-10.23, 2.08, 44.4], [-7.66, 0.03, 44.28], [-8.78, 2.75, 43.62], [-10.84, 0.77, 43.37], [-13.11, 4.83, 43.09], [-9.08, 4.85, 41.82], [-11.34, 3.37, 41.57], [-6.49, 4.19, 41.31], [-7.58, 1.42, 40.83], [-11.95, 2.1, 40.5], [-10.77, 0.79, 40.28], [-9.14, 3.41, 39.46], [-7.95, 2.11, 39.24], [-12.33, 2.78, 38.91], [-6.53, 2.77, 38.43], [-8.56, 0.83, 38.17], [-10.82, 4.85, 37.92], [-6.82, 4.85, 36.64], [-9.09, 3.37, 36.39], [-11.12, 1.44, 36.13], [-12.2, 4.17, 35.65], [-9.69, 2.1, 35.32], [-8.51, 0.79, 35.1], [-6.88, 3.41, 34.28], [-12.58, 4.85, 34.06], [-10.07, 2.78, 33.73], [-11.15, 0.02, 33.25], [-6.31, 0.83, 32.99], [-8.57, 4.85, 32.74], [-11.35, 2.13, 31.38], [-6.92, 3.7, 30.99], [-8.76, 1.48, 31.05], [-10.09, 4.12, 29.89], [-7.37, 2.17, 30.19], [-13.08, 3.67, 30.15], [-11.61, 0.8, 28.92], [-10.66, 4.89, 28.41], [-7.77, 2.46, 28.52], [-9.21, 5.4, 27.5], [-11.68, 3.82, 27.43], [-13.73, 2.27, 27.96]], "relaxed_positions_A": [[-7.79, 5.0, 6.81], [-8.26, 2.26, 6.81], [-9.04, 0.72, 7.6], [-7.01, 3.47, 7.6], [-5.99, 1.84, 8.26], [-5.48, 4.58, 8.26], [-7.78, 3.35, 9.39], [-8.27, 0.6, 9.39], [-9.19, 4.5, 10.1], [-6.86, 1.75, 10.1], [-5.98, 0.16, 10.86], [-5.48, 2.9, 10.86], [-7.78, 1.68, 11.87], [-8.27, 4.43, 11.87], [-9.17, 2.84, 12.64], [-6.88, 0.09, 12.64], [-5.97, 4.0, 13.4], [-5.49, 1.25, 13.4], [-7.78, 0.01, 14.4], [-8.27, 2.76, 14.4], [-9.17, 1.17, 15.16], [-6.88, 3.92, 15.16], [-5.97, 2.33, 15.93], [-5.49, 5.08, 15.93], [-7.78, 3.84, 16.93], [-8.27, 1.1, 16.93], [-9.17, 5.0, 17.69], [-6.88, 2.25, 17.69], [-5.97, 0.66, 18.45], [-5.49, 3.41, 18.45], [-7.78, 2.18, 19.45], [-8.27, 4.92, 19.45], [-9.17, 3.33, 20.22], [-6.88, 0.59, 20.22], [-5.99, 4.48, 20.99], [-5.46, 1.72, 20.99], [-7.73, 0.55, 22.01], [-8.3, 3.29, 22.02], [-9.18, 1.64, 22.74], [-6.87, 4.45, 22.78], [-6.03, 2.77, 23.46], [-5.39, 0.03, 23.56], [-7.67, 4.43, 24.61], [-8.42, 1.58, 24.59], [-9.37, 5.44, 25.35], [-6.91, 2.67, 25.16], [-6.24, 1.07, 25.95], [-5.54, 3.84, 26.03], [-3.21, 5.0, 6.81], [-3.68, 2.26, 6.81], [-4.46, 0.72, 7.6], [-2.42, 3.47, 7.6], [-1.4, 1.84, 8.26], [-0.9, 4.58, 8.26], [-3.2, 3.35, 9.39], [-3.68, 0.6, 9.39], [-4.61, 4.5, 10.1], [-2.27, 1.75, 10.1], [-1.4, 0.16, 10.86], [-0.9, 2.9, 10.86], [-3.2, 1.68, 11.87], [-3.68, 4.43, 11.87], [-4.59, 2.84, 12.64], [-2.29, 0.09, 12.64], [-1.39, 4.0, 13.4], [-0.9, 1.25, 13.4], [-3.2, 0.01, 14.4], [-3.68, 2.76, 14.4], [-4.59, 1.17, 15.16], [-2.29, 3.92, 15.16], [-1.39, 2.33, 15.93], [-0.9, 5.08, 15.93], [-3.2, 3.84, 16.93], [-3.68, 1.1, 16.93], [-4.59, 5.0, 17.69], [-2.29, 2.25, 17.69], [-1.39, 0.66, 18.45], [-0.9, 3.41, 18.45], [-3.2, 2.18, 19.45], [-3.68, 4.92, 19.45], [-4.59, 3.33, 20.22], [-2.29, 0.59, 20.22], [-1.44, 4.46, 20.98], [-0.89, 1.73, 20.98], [-3.17, 0.53, 22.03], [-3.72, 3.28, 22.03], [-4.56, 1.65, 22.79], [-2.33, 4.4, 22.79], [-1.47, 2.79, 23.53], [-0.86, 0.03, 23.41], [-3.12, 4.39, 24.71], [-3.73, 1.65, 24.69], [-4.61, 0.01, 25.44], [-2.21, 2.72, 25.41], [-1.22, 1.09, 25.97], [-0.64, 3.8, 25.94], [-12.38, 5.0, 6.81], [-12.85, 2.26, 6.81], [-13.63, 0.72, 7.6], [-11.6, 3.47, 7.6], [-10.57, 1.84, 8.26], [-10.07, 4.58, 8.26], [-12.37, 3.35, 9.39], [-12.86, 0.6, 9.39], [-0.02, 4.5, 10.1], [-11.45, 1.75, 10.1], [-10.57, 0.16, 10.86], [-10.07, 2.9, 10.86], [-12.37, 1.68, 11.87], [-12.85, 4.43, 11.87], [0.0, 2.84, 12.64], [-11.47, 0.09, 12.64], [-10.56, 4.0, 13.4], [-10.08, 1.25, 13.4], [-12.37, 0.01, 14.4], [-12.85, 2.76, 14.4], [0.0, 1.17, 15.16], [-11.47, 3.92, 15.16], [-10.56, 2.33, 15.93], [-10.08, 5.08, 15.93], [-12.37, 3.84, 16.93], [-12.85, 1.1, 16.93], [0.0, 5.0, 17.69], [-11.47, 2.25, 17.69], [-10.56, 0.66, 18.45], [-10.08, 3.41, 18.45], [-12.37, 2.18, 19.45], [-12.85, 4.92, 19.45], [0.0, 3.33, 20.22], [-11.47, 0.59, 20.22], [-10.58, 4.47, 20.95], [-10.03, 1.71, 20.95], [-12.35, 0.54, 22.0], [-12.91, 3.31, 21.99], [-0.01, 1.7, 22.75], [-11.45, 4.4, 22.71], [-10.67, 2.72, 23.36], [-10.03, 0.01, 23.46], [-12.24, 4.35, 24.53], [-12.91, 1.65, 24.55], [-13.75, 5.39, 25.12], [-11.32, 2.71, 25.22], [-10.95, 0.99, 25.97], [-9.75, 3.61, 25.68], [-4.44, 1.97, 46.78], [-13.37, 3.06, 46.91], [-1.94, 1.44, 46.56], [-3.14, 4.19, 45.97], [-0.46, 1.99, 45.8], [-6.27, 3.34, 45.51], [-4.54, 0.66, 44.53], [-3.37, 4.82, 44.35], [-0.8, 2.77, 44.23], [-1.93, 5.49, 43.58], [-3.99, 3.52, 43.32], [-6.26, 2.07, 43.05], [-2.22, 2.09, 41.78], [-4.48, 0.61, 41.53], [-13.4, 1.43, 41.27], [-0.72, 4.16, 40.79], [-5.09, 4.84, 40.46], [-3.91, 3.53, 40.23], [-2.28, 0.66, 39.42], [-1.1, 4.85, 39.19], [-5.47, 0.03, 38.86], [-13.43, 0.01, 38.38], [-1.7, 3.58, 38.13], [-3.97, 2.1, 37.87], [-13.73, 2.09, 36.6], [-2.23, 0.61, 36.35], [-4.26, 4.18, 36.09], [-5.35, 1.41, 35.61], [-2.84, 4.84, 35.28], [-1.66, 3.53, 35.05], [-0.03, 0.66, 34.24], [-5.72, 2.1, 34.01], [-3.22, 0.03, 33.68], [-4.3, 2.76, 33.2], [-13.21, 3.58, 32.94], [-1.71, 2.1, 32.69], [-4.5, 4.82, 31.38], [-13.73, 0.92, 31.05], [-1.96, 4.26, 31.12], [-2.98, 1.44, 30.08], [-0.56, 4.93, 30.24], [-6.11, 0.91, 30.12], [-4.94, 3.2, 29.01], [-3.74, 1.98, 28.56], [-0.95, 5.28, 28.59], [-2.58, 2.79, 27.51], [-4.32, 0.6, 27.61], [-6.74, 4.96, 28.0], [-11.32, 4.72, 46.78], [-6.49, 0.31, 46.91], [-8.82, 4.19, 46.56], [-10.02, 1.44, 45.97], [-7.34, 4.74, 45.8], [-13.15, 0.59, 45.51], [-11.42, 3.41, 44.53], [-10.25, 2.07, 44.35], [-7.68, 0.02, 44.23], [-8.81, 2.74, 43.58], [-10.87, 0.77, 43.32], [-13.13, 4.82, 43.05], [-9.1, 4.84, 41.78], [-11.36, 3.36, 41.53], [-6.52, 4.18, 41.27], [-7.6, 1.41, 40.79], [-11.97, 2.09, 40.46], [-10.79, 0.78, 40.23], [-9.16, 3.4, 39.42], [-7.98, 2.1, 39.19], [-12.35, 2.78, 38.86], [-6.55, 2.76, 38.38], [-8.58, 0.83, 38.13], [-10.85, 4.84, 37.87], [-6.85, 4.84, 36.6], [-9.11, 3.36, 36.35], [-11.14, 1.43, 36.09], [-12.22, 4.16, 35.61], [-9.72, 2.09, 35.28], [-8.54, 0.78, 35.05], [-6.91, 3.4, 34.24], [-12.6, 4.85, 34.01], [-10.1, 2.78, 33.68], [-11.18, 0.01, 33.2], [-6.33, 0.83, 32.94], [-8.59, 4.84, 32.69], [-11.37, 2.13, 31.35], [-6.92, 3.68, 30.98], [-8.78, 1.47, 31.01], [-10.08, 4.14, 29.93], [-7.38, 2.16, 30.17], [-13.08, 3.68, 30.13], [-11.59, 0.83, 28.94], [-10.65, 4.91, 28.44], [-7.78, 2.46, 28.5], [-9.21, 5.4, 27.52], [-11.68, 3.84, 27.46], [-13.7, 2.25, 27.96]], "largest_force_eV_per_A": 0.055}, "run_times": ["structure search with the learned potential PET-MAD and D3 (240 atoms): 631 s on 16 vCPUs (AMD EPYC).", "r²SCAN+rVV10 potentials and edges of a bulk crystal in our DFT code, 2 runs (6 to 12 atoms): 3 to 6 s each on 16 vCPUs (AMD EPYC).", "HSE06 band edges of a bulk crystal in our DFT code, 2 runs (6 to 12 atoms): 5 to 9 s each on 16 vCPUs (AMD EPYC, Intel Xeon).", "r²SCAN+rVV10 relaxation of a slab in our DFT code, 3 runs (96 to 240 atoms): 266 to 1,374 s each on 16 vCPUs (Intel Xeon).", "r²SCAN+rVV10 single point of a slab in our DFT code, 3 runs (96 to 240 atoms): 70 to 333 s each on 16 vCPUs (Intel Xeon)."]}